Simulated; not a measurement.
{"formula": "Zr6Rh16Si7", "space_group": "Fm-3m", "property": "Bader charges", "method": {"name": "r²SCAN, with Bader's analysis of the density", "program": "our DFT code", "known_error": "In our tests on over 100 crystals, our DFT code's and VASP's mean charges of an element differed by 0.01 e in the median, and by about 0.3 e at most, in perchlorates, where our DFT code's match a calculation with all the electrons."}, "notes": ["Sites are numbered by element in the order of the structure's list, and are given only where an element's atoms differ by 0.05 e or more.", "A Bader charge is not an oxidation state: in a salt it's usually smaller, and in an alloy it also counts how the atoms share the space.", "Our own script averages the atoms' charges, and gives any maximum of the density on a bond between two like atoms of a non-metal or metalloid to those atoms.", "Electrons between the atoms, as in an electride, count as an atom's unless the density has a maximum there."], "structure": {"cell": {"a": 11.968}, "sites": [["Zr", "24e", 0.2968, 0, 0], ["Rh", "32f", 0.1179, 0.1179, 0.1179], ["Rh", "32f", 0.3376, 0.3376, 0.3376], ["Si", "4a", 0, 0, 0], ["Si", "24d", 0, 0.25, 0.25]], "relaxed_in": "r²SCAN", "starting_structure": "a guess, made by putting other elements into another crystal's structure, and relaxing or resizing it with learned potentials"}, "values": {"mean_charges_e": {"Zr": 1.65, "Rh": -0.84, "Si": 0.51}, "charges_of_unlike_sites_e": {"Rh1": -0.65, "Rh2": -1.03, "Si1": 0.91, "Si2": 0.44}, "mean_basin_volumes_Å3": {"Zr": 13.8, "Rh": 16.7, "Si": 11.1}}, "ground_state": {"method": "r²SCAN", "program": "our DFT code", "energy_above_hull_meV_per_atom": 11, "magnetic_order": "none"}, "run_times": {"this_property": ["Our DFT code, r²SCAN single point with Bader charges (29 atoms, 6×6×6 k-mesh): 25 s on 16 vCPUs (Intel Xeon)."]}}